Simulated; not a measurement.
{"series": "Reactions with BH3 in the gas: exchange of ligands, by its B–H, at a precursor's CH3CH(CH3)O", "what_changes": "the precursor, which may be a fragment of one or the product of its earlier exchanges, and may never have been made", "about": "These values are gathered from the members' own records, and the series may have further members that aren't given here. A pair of members is compared in the methods that have both. The methods disagree on it if two put it in opposite orders, each by more than any stated margin, and it's otherwise too close to tell if one is within that margin. Signs are counted likewise. A percentage is null where the mean size is within the margin. Agreement between methods doesn't show that they're right.", "quantities": [{"quantity": "the reaction's enthalpy at 298 K, in kJ/mol", "methods_and_checks": ["Single points in def2-TZVPD in PySCF, on ωB97X-D3(BJ) structures (or in a few cases ωB97X-V's) that the learned potential OrbMol-v2 proposed, with harmonic thermal terms. Each is one reaction of free molecules in the gas, which was listed by rule, and the pair may react faster in another way. Against measurements on small molecules, ωB97M-V missed three of our five marks. Its reaction enthalpies are off by 7 kJ/mol on average (8%) in 27 cases with no transition metal, which passed, and by 20 (24%) in 14 with one, which missed. Its 16 rates of abstraction are off threefold on average, which passed. Its 12 other rates are off twentyfold, and their changes between like cases by 106%, which missed. The worst are its only two of transition metals: Ti(NMe2)4 with NH3 is ten million times too slow, for no known reason, and Fe(CO)4 with H2, which changes spin, 20,000 times too fast. Its 20 activation energies are off by 7 kJ/mol (42%), which missed. In that order CCSD(T), which lacks that Ti case, is off by 6%, 16%, elevenfold, eightfold and 21%. Four more cases have no calculated rate. Nearly all the rates are of silanes and germanes, and none is of Mo, W, Ru, Rh or Ir, nor of an exchange between centres, a silylation, an addition to an oxo or a transfer of O."], "members": [{"member": "Al(CH3CH(CH3)O)(CH3)2 + BH3 → AlH(CH3)2 + BH2OCH(CH3)2", "note": "Its own record has doubts.", "ωB97M-V": -15.3, "PW6B95-D3(BJ)": -19.6, "PBE0-D3(BJ)": -20.1, "r²SCAN-D4": -14.8}, {"member": "Ti(CH3CH(CH3)O)4 + BH3 → TiH(CH3CH(CH3)O)3 + BH2OCH(CH3)2", "ωB97M-V": -12.2, "PW6B95-D3(BJ)": -8.7, "PBE0-D3(BJ)": -8.0, "r²SCAN-D4": -1.0}], "agreement": {"margin": 4.0, "all methods": {"on_each_member's_sign": {"agree": 1, "disagree": 0, "too_close_to_tell": 1}, "on_each_pair's_order": {"agree": 0, "disagree": 0, "too_close_to_tell": 1}}, "PW6B95-D3(BJ) against ωB97M-V": {"on_each_member's_sign": {"agree": 2, "disagree": 0}, "on_each_pair's_order": {"agree": 0, "disagree": 0, "too_close_to_tell": 1}, "mean_difference": -0.4, "mean_absolute_difference_as_percent_of_the_mean_size": 28.4, "mean_absolute_difference_in_changes_between_members_as_percent_of_their_mean_size": null}, "PBE0-D3(BJ) against ωB97M-V": {"on_each_member's_sign": {"agree": 2, "disagree": 0}, "on_each_pair's_order": {"agree": 0, "disagree": 0, "too_close_to_tell": 1}, "mean_difference": -0.3, "mean_absolute_difference_as_percent_of_the_mean_size": 32.7, "mean_absolute_difference_in_changes_between_members_as_percent_of_their_mean_size": null}, "r²SCAN-D4 against ωB97M-V": {"on_each_member's_sign": {"agree": 1, "disagree": 0, "too_close_to_tell": 1}, "on_each_pair's_order": {"agree": 0, "disagree": 0, "too_close_to_tell": 1}, "mean_difference": 5.85, "mean_absolute_difference_as_percent_of_the_mean_size": 42.5, "mean_absolute_difference_in_changes_between_members_as_percent_of_their_mean_size": null}}}]}